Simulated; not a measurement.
{"material": "I-42d CuBSe₂(103) on Immm Sr₂PdO₃(001)", "family": "junctions of semiconductors and insulators", "design": {"substrate": "Sr2PdO3", "film": "CuBSe2", "fit": 1}, "method": "One abrupt interface between two stoichiometric slabs in vacuum, at 0 K, with the film strained to the substrate. Indices are on the axes of each space group's standard setting. Each crystal was relaxed beforehand in r²SCAN+rVV10 in VASP. The learned potential PET-MAD ranked its faces and endings, and with D3 chose the arrangement, and but for magnetic metals and some other magnets set the film's thinning and inner displacements and each slab's far face, which DFT holds as they are. r²SCAN+rVV10 in our DFT code (PAW, 480 eV, dipole correction) relaxed up to 6 Å on each side of the interface, and the same atoms of each slab alone, for up to three pairs of endings. The values are those of the pair with the highest work of separation less the cost of its two cuts, which is the potential's less what the bare slabs gain in DFT. Band edges are those of the unstrained bulk crystals in HSE06, plus any spin–orbit shift from r²SCAN in VASP, lined up by the atoms' potentials in each slab's middle, and followed to the interface along any field there.", "check_against_measurements": {"summary": "The valence offsets were compared with published measurements on 103 pairs, whatever face was measured, and the conduction offsets on 40, many of them derived from measured gaps. They were 0.91 and 0.93 eV off (root mean square). Half of the valence offsets were within 0.38 eV, but 19 missed by over 1 eV, and the worst by 3.9 eV. Sorted afterwards, those with a face that is said to be made neutral by a partly filled plane, or with a warning of a field, did no better than predicting no change, and those with a gap of over 6 eV were about 1.2 eV off. The work and the dipole are unchecked. About a fifth of the library was added after this comparison: most of its magnets, ordered alloys and semimetals, every crystal of over 24 atoms, and those with Pr, Nd or a noble gas.", "properties": {"valence offset": {"bar": "missed, with a mean error in a change of 0.92 eV, against a bar of 0.35 and 1.76 for predicting no change", "least_change_taken_as_resolved": "0.95 eV"}, "conduction offset": {"bar": "missed, with a mean error in a change of 0.70 eV, against a bar of 0.35 and 1.42 for predicting no change", "least_change_taken_as_resolved": "0.95 eV"}}}, "known_limit": "Our DFT code often warns that a k-mesh, which is shifted off Γ, lacks the crystal's symmetry. For 107 bulk crystals with that warning, the HSE06 gaps were within 0.1 eV of VASP's. Its effect on the slabs is untested.", "warnings": ["Nothing tests how far the two crystals would react in time, or whether this interface could be grown. Other faces, endings or oxygen contents can give very different values."], "substrate": {"formula": "Sr2PdO3", "space_group": "Immm", "lattice_lengths_A": [3.518, 3.992, 12.779], "face": "(001)", "cells_in_the_ending": 1, "outer_planes_before_relaxing": "SrO, PdO at 2.0 Å", "on_the_relaxed_bare_face": "each element's outermost atom lies at a depth of 0.0 Å for O, 0.2 Å for Sr and 2.0 Å for Pd", "hse06_gap_eV": 2.03, "r2scan_rvv10_gap_without_spin_orbit_coupling_eV": 0.57, "spin_orbit_coupling_included": true, "bare_ionisation_energy_eV": 3.9, "bare_electron_affinity_eV": 1.87}, "film": {"formula": "CuBSe2", "space_group": "I-42d", "lattice_lengths_A": [5.273, 5.273, 9.643], "face": "(103)", "cells_in_the_ending": 1, "outer_planes_before_relaxing": "Cu, Se at 0.3 Å, CuSe at 0.8 Å, B at 1.4 Å", "on_the_relaxed_bare_face": "each element's outermost atom lies at a depth of 0.0 Å for Se, 0.4 Å for Cu and 1.6 Å for B", "note": "The lattice lengths are the unstrained crystal's, and the bare levels the strained film's.", "hse06_gap_eV": 2.34, "r2scan_rvv10_gap_without_spin_orbit_coupling_eV": 1.66, "spin_orbit_coupling_included": true, "bare_ionisation_energy_eV": 5.59, "bare_electron_affinity_eV": 3.25}, "fit": "2 cells of CuBSe₂(103) on 7 of Sr₂PdO₃(001), with [010] along [110], in 98.3 Å² and 280 atoms; the film is strained by +1.4% and −0.7% in the plane and −0.3% along its normal", "values": {"valence_offset_eV": -0.14, "conduction_offset_eV": 0.17, "work_of_separation_J_per_m2": 0.65, "shortest_distance_across_A": 1.91, "interface_dipole_eV": 1.55, "alignment": "between types I and II, as the two valence edges are nearly level"}, "standard_errors": {}, "definitions": {"valence_offset_eV": "The film's valence edge less the substrate's.", "conduction_offset_eV": "The film's conduction edge less the substrate's.", "work_of_separation_J_per_m2": "The energy to part the interface into two relaxed slabs, with the film still strained.", "shortest_distance_across_A": "The shortest distance between an atom of the substrate and one of the film.", "interface_dipole_eV": "How far joining raises the film's levels against the substrate's, from where a common vacuum level puts them."}, "search": ["the learned potential PET-MAD, with D3's dispersion, relaxed 32 placings of 2 pairs of endings, and has a work of separation of 0.72 J/m² for this one", "Sr₂PdO₃ ends, before relaxing and in one cell of its face, in SrO, PdO at 2.0 Å", "CuBSe₂ ends, before relaxing and in one cell of its face, in Cu, Se at 0.3 Å, CuSe at 0.8 Å, B at 1.4 Å"], "other_endings": ["in the same DFT with CuBSe₂ ending in Se, B at 0.5 Å, Se at 0.8 Å, B at 1.2 Å, which ranks 0.32 J/m² behind: valence offset −0.64 eV, conduction offset −0.32 eV, dipole +1.64 eV and work of separation 0.32 J/m², with a bare ionisation energy of 6.17 eV for CuBSe₂ and Se–Sr nearest across (its joined cell's furthest atom, of B, moved 0.78 Å; less sure, for next to no gap in the joined cell)"], "bonding": "shortest distance across 1.91 Å (Cu–O, the film's atom first); contacts within 1.17 times their covalent radii and 0.7 Å of both atoms' shortest: Cu–O 2.0 per nm² at 1.91–1.92 Å, Se–Sr 4.1 per nm² at 3.06–3.27 Å, Cu–Sr 2.0 per nm² at 3.58–3.81 Å", "structure": {"cell_A": [[3.518, 3.992, 0.0], [-14.073, 11.977, 0.0], [0.0, 0.0, 57.6]], "symbols": "O Sr Pd O Sr O O Sr Pd O Sr O O Sr Pd O Sr O O Sr Pd O Sr O O Sr Pd O Sr O O Sr Pd O Sr O O Sr Pd O Sr O O Sr Pd O Sr O O Sr Pd O Sr O O Sr Pd O Sr O O Sr Pd O Sr O O Sr Pd O Sr O O Sr Pd O Sr O O Sr Pd O Sr O O Sr Pd O Sr O O Sr Pd O Sr O O Sr Pd O Sr O O Sr Pd O Sr O O Sr Pd O Sr O O Sr Pd O Sr O O Sr Pd O Sr O O Sr Pd O Sr O O Sr Pd O Sr O O Sr Pd O Sr O O Sr Pd O Sr O O Sr Pd O Sr O O Sr Pd O Sr O O Sr Pd O Sr O Se B Se B Se Cu Se Cu Se B Se B Se Cu Se Cu Se B Se B Se Cu Se Cu Se B Se B Se Cu Se Cu Se B Se B Se Cu Se Cu Se B Se B Se Cu Se Cu Se B Se B Se Cu Se Cu Se B Se B Se Cu Se Cu Se B Se B Se Cu Se Cu Se B Se B Se Cu Se Cu Se B Se B Se Cu Se Cu Se B Se B Se Cu Se Cu Se B Se B Se Cu Se Cu Se B Se B Se Cu Se Cu", "substrate_atoms": 168, "positions_from_the_learned_potential_A": [[-8.79, 13.97, 6.54], [-7.04, 11.98, 6.68], [-8.79, 13.97, 8.58], [-12.32, 11.98, 8.49], [3.52, 3.99, 10.44], [-8.79, 13.97, 10.62], [-10.56, 15.97, 12.9], [-8.8, 13.97, 13.07], [-10.56, 15.97, 14.95], [-10.56, 13.97, 14.95], [-8.8, 13.97, 16.83], [-10.56, 15.97, 17.0], [-8.8, 13.97, 19.29], [-7.04, 11.98, 19.46], [-8.8, 13.97, 21.34], [-12.31, 11.98, 21.34], [-10.56, 15.97, 23.22], [-8.8, 13.97, 23.39], [-10.57, 11.95, 25.65], [-8.79, 13.97, 25.84], [-10.59, 11.97, 27.68], [-10.49, 13.96, 27.68], [-8.81, 13.95, 29.61], [-7.08, 11.97, 29.71], [-5.28, 9.98, 6.54], [-3.52, 7.98, 6.68], [-5.28, 9.98, 8.58], [-8.8, 7.98, 8.49], [-7.04, 11.98, 10.44], [-5.28, 9.98, 10.62], [-7.04, 11.98, 12.9], [-5.28, 9.98, 13.07], [-7.04, 11.98, 14.95], [-7.04, 9.98, 14.95], [-5.28, 9.98, 16.83], [-7.04, 11.98, 17.0], [-5.28, 9.98, 19.29], [-3.52, 7.98, 19.46], [-5.28, 9.98, 21.34], [-8.8, 7.98, 21.34], [-7.04, 11.98, 23.22], [-5.28, 9.98, 23.39], [-7.06, 7.98, 25.71], [-5.29, 9.97, 25.86], [-7.13, 7.97, 27.75], [-7.11, 9.96, 27.84], [-5.32, 9.98, 29.6], [-3.53, 7.98, 29.71], [-8.79, 9.98, 6.54], [-7.04, 7.98, 6.68], [-8.79, 9.98, 8.58], [-8.8, 11.98, 8.49], [-10.56, 11.98, 10.44], [-8.79, 9.98, 10.62], [-10.56, 11.98, 12.9], [-8.8, 9.98, 13.07], [-10.56, 11.98, 14.95], [-10.56, 9.98, 14.95], [-8.8, 9.98, 16.83], [-10.56, 11.98, 17.0], [-8.8, 9.98, 19.29], [-7.04, 7.98, 19.46], [-8.8, 9.98, 21.34], [-8.8, 11.98, 21.34], [-10.56, 11.98, 23.22], [-8.8, 9.98, 23.39], [-7.04, 11.95, 25.65], [-8.81, 9.97, 25.86], [-7.07, 11.96, 27.71], [-10.52, 9.97, 27.79], [-8.89, 10.07, 29.69], [-7.16, 7.93, 29.87], [-1.76, 5.99, 6.54], [-0.0, 3.99, 6.68], [-1.76, 5.99, 8.58], [-1.77, 7.98, 8.49], [-3.52, 7.98, 10.44], [-1.76, 5.99, 10.62], [-3.52, 7.98, 12.9], [-1.76, 5.99, 13.07], [-3.52, 7.98, 14.95], [-3.52, 5.99, 14.95], [-1.76, 5.99, 16.83], [-3.52, 7.98, 17.0], [-1.76, 5.99, 19.29], [-0.0, 3.99, 19.46], [-1.76, 5.99, 21.34], [-1.76, 7.98, 21.34], [-3.52, 7.98, 23.22], [-1.76, 5.99, 23.39], [-3.51, 4.0, 25.66], [-1.74, 6.0, 25.87], [-3.51, 4.01, 27.71], [-3.43, 6.0, 27.8], [-1.73, 6.06, 29.66], [0.08, 4.06, 29.93], [-5.28, 5.99, 6.54], [-3.52, 3.99, 6.68], [-5.28, 5.99, 8.58], [-5.28, 7.98, 8.49], [-7.04, 7.98, 10.44], [-5.28, 5.99, 10.62], [-7.04, 7.98, 12.9], [-5.28, 5.99, 13.07], [-7.04, 7.98, 14.95], [-7.04, 5.99, 14.95], [-5.28, 5.99, 16.83], [-7.04, 7.98, 17.0], [-5.28, 5.99, 19.29], [-3.52, 3.99, 19.46], [-5.28, 5.99, 21.34], [-5.28, 7.98, 21.34], [-7.04, 7.98, 23.22], [-5.28, 5.99, 23.39], [-3.54, 8.0, 25.65], [-5.26, 5.99, 25.87], [-3.56, 7.99, 27.71], [-6.89, 5.99, 27.82], [-5.24, 5.95, 29.72], [-3.49, 4.01, 29.72], [-12.31, 13.97, 6.54], [-10.56, 11.98, 6.68], [-12.31, 13.97, 8.58], [1.75, 3.99, 8.49], [-0.0, 3.99, 10.44], [-12.31, 13.97, 10.62], [0.0, 3.99, 12.9], [1.76, 2.0, 13.07], [0.0, 3.99, 14.95], [0.0, 2.0, 14.95], [-12.31, 13.97, 16.83], [0.0, 3.99, 17.0], [-12.31, 13.97, 19.29], [-10.56, 11.98, 19.46], [-12.31, 13.97, 21.34], [1.76, 3.99, 21.34], [0.0, 3.99, 23.22], [-12.31, 13.97, 23.39], [-0.02, 0.05, 25.63], [-12.31, 13.96, 25.86], [3.48, 3.98, 27.68], [0.1, 2.0, 27.89], [-12.26, 13.84, 29.71], [-10.58, 11.99, 29.7], [-1.76, 2.0, 6.54], [3.52, 3.99, 6.68], [-1.76, 1.99, 8.58], [-1.77, 3.99, 8.49], [-3.52, 3.99, 10.44], [-1.76, 1.99, 10.62], [-3.52, 3.99, 12.9], [-1.76, 2.0, 13.07], [-3.52, 3.99, 14.95], [0.0, 5.99, 14.95], [-1.76, 2.0, 16.83], [-3.52, 3.99, 17.0], [-1.76, 2.0, 19.29], [-0.0, 0.0, 19.46], [-1.76, 2.0, 21.34], [-1.76, 3.99, 21.34], [-3.52, 3.99, 23.22], [-1.76, 2.0, 23.39], [0.01, 3.99, 25.74], [-1.73, 2.01, 25.87], [0.09, 4.01, 27.78], [0.06, 6.0, 27.8], [-1.68, 2.16, 29.64], [-10.56, 15.87, 29.65], [-13.21, 11.43, 51.06], [2.82, 3.58, 50.02], [1.76, 5.28, 50.23], [-8.69, 9.62, 49.17], [-9.26, 11.53, 49.32], [-11.69, 11.71, 49.24], [-11.91, 14.13, 48.74], [-0.21, 2.01, 48.48], [-9.69, 8.26, 48.19], [-8.27, 12.4, 47.71], [-8.81, 14.34, 47.38], [-10.87, 14.6, 47.02], [-0.61, 0.64, 46.58], [-8.25, 8.9, 46.4], [-8.55, 11.23, 46.01], [-10.9, 11.15, 45.68], [-11.52, 13.42, 45.46], [0.5, 1.44, 45.0], [-0.12, 3.4, 44.64], [-7.44, 11.7, 44.31], [-11.25, 9.71, 43.84], [-10.09, 13.95, 43.62], [0.17, 0.31, 43.28], [1.33, 4.25, 42.95], [-8.1, 10.51, 42.72], [-10.15, 10.51, 42.26], [-10.77, 12.46, 41.91], [-12.81, 12.78, 41.57], [0.96, 2.81, 41.1], [-6.67, 11.04, 40.89], [-10.48, 9.38, 40.55], [-9.33, 13.32, 40.22], [-13.48, 11.59, 39.98], [2.06, 3.61, 39.52], [-7.35, 9.55, 39.17], [-9.39, 9.87, 38.83], [-9.69, 11.88, 38.37], [-12.05, 12.12, 38.15], [1.73, 2.47, 37.81], [-0.62, 2.42, 37.51], [-10.05, 8.7, 37.23], [-8.59, 12.68, 36.8], [-9.2, 14.62, 36.42], [-11.26, 14.91, 36.07], [-0.99, 0.98, 35.69], [-8.63, 9.22, 35.38], [-8.84, 11.57, 35.04], [-11.36, 11.42, 34.58], [-11.92, 13.73, 34.45], [0.01, 1.73, 34.05], [-5.64, 11.76, 33.57], [-7.54, 12.37, 33.74], [-11.49, 9.95, 32.69], [-10.19, 14.65, 33.03], [-0.3, 0.8, 32.28], [0.86, 4.22, 31.69], [-4.41, 7.44, 51.06], [-5.97, 7.57, 50.02], [-7.03, 9.27, 50.23], [0.1, 5.63, 49.17], [-3.98, 3.55, 49.32], [-2.89, 7.72, 49.24], [-6.63, 6.14, 48.74], [-5.48, 10.0, 48.48], [-0.9, 4.26, 48.19], [-2.99, 4.42, 47.71], [-3.53, 6.36, 47.38], [-5.59, 6.61, 47.02], [-5.88, 8.63, 46.58], [0.54, 4.91, 46.4], [-3.27, 3.24, 46.01], [-2.1, 7.16, 45.68], [-6.25, 5.44, 45.46], [-4.78, 9.43, 45.0], [-5.4, 11.38, 44.64], [-2.16, 3.71, 44.31], [-2.46, 5.72, 43.84], [-4.82, 5.97, 43.62], [-5.11, 8.29, 43.28], [-7.47, 8.24, 42.95], [-2.83, 2.53, 42.72], [-1.36, 6.52, 42.26], [-1.98, 8.47, 41.91], [-4.02, 8.79, 41.57], [-7.83, 6.8, 41.1], [-1.4, 3.06, 40.89], [-1.69, 5.38, 40.55], [-4.05, 5.33, 40.22], [-4.68, 7.6, 39.98], [-6.73, 7.6, 39.52], [1.44, 5.56, 39.17], [-0.6, 5.88, 38.83], [-4.41, 3.89, 38.37], [-3.25, 8.13, 38.15], [-7.06, 6.47, 37.81], [-5.9, 10.43, 37.52], [-1.26, 4.68, 37.25], [-3.32, 4.68, 36.82], [-3.9, 6.64, 36.44], [-5.95, 6.95, 36.12], [-6.27, 8.98, 35.7], [0.18, 5.2, 35.43], [-3.62, 3.54, 35.09], [-2.54, 7.35, 34.59], [-6.6, 5.72, 34.57], [-5.16, 9.75, 34.13], [-0.46, 3.77, 33.65], [-2.35, 4.34, 33.76], [-2.81, 5.88, 32.69], [-4.98, 6.61, 33.12], [-5.3, 8.77, 32.39], [-7.5, 8.1, 31.79]], "relaxed_positions_A": [[-8.79, 13.97, 6.54], [-7.04, 11.98, 6.68], [-8.79, 13.97, 8.58], [-12.32, 11.98, 8.49], [3.52, 3.99, 10.44], [-8.79, 13.97, 10.62], [-10.56, 15.97, 12.9], [-8.8, 13.97, 13.07], [-10.56, 15.97, 14.95], [-10.56, 13.97, 14.95], [-8.8, 13.97, 16.83], [-10.56, 15.97, 17.0], [-8.8, 13.97, 19.29], [-7.04, 11.98, 19.46], [-8.8, 13.97, 21.34], [-12.31, 11.98, 21.34], [-10.56, 15.97, 23.22], [-8.8, 13.97, 23.39], [-10.58, 11.96, 25.64], [-8.78, 13.97, 25.83], [-10.6, 11.97, 27.69], [-10.48, 13.96, 27.68], [-8.8, 13.94, 29.58], [-7.08, 11.97, 29.72], [-5.28, 9.98, 6.54], [-3.52, 7.98, 6.68], [-5.28, 9.98, 8.58], [-8.8, 7.98, 8.49], [-7.04, 11.98, 10.44], [-5.28, 9.98, 10.62], [-7.04, 11.98, 12.9], [-5.28, 9.98, 13.07], [-7.04, 11.98, 14.95], [-7.04, 9.98, 14.95], [-5.28, 9.98, 16.83], [-7.04, 11.98, 17.0], [-5.28, 9.98, 19.29], [-3.52, 7.98, 19.46], [-5.28, 9.98, 21.34], [-8.8, 7.98, 21.34], [-7.04, 11.98, 23.22], [-5.28, 9.98, 23.39], [-7.06, 7.97, 25.72], [-5.29, 9.97, 25.85], [-7.15, 7.96, 27.76], [-7.05, 9.95, 27.79], [-5.31, 9.96, 29.58], [-3.54, 7.96, 29.72], [-8.79, 9.98, 6.54], [-7.04, 7.98, 6.68], [-8.79, 9.98, 8.58], [-8.8, 11.98, 8.49], [-10.56, 11.98, 10.44], [-8.79, 9.98, 10.62], [-10.56, 11.98, 12.9], [-8.8, 9.98, 13.07], [-10.56, 11.98, 14.95], [-10.56, 9.98, 14.95], [-8.8, 9.98, 16.83], [-10.56, 11.98, 17.0], [-8.8, 9.98, 19.29], [-7.04, 7.98, 19.46], [-8.8, 9.98, 21.34], [-8.8, 11.98, 21.34], [-10.56, 11.98, 23.22], [-8.8, 9.98, 23.39], [-7.05, 11.95, 25.65], [-8.8, 9.98, 25.85], [-7.08, 11.96, 27.71], [-10.5, 9.97, 27.75], [-8.88, 10.07, 29.66], [-7.15, 7.94, 29.88], [-1.76, 5.99, 6.54], [-0.0, 3.99, 6.68], [-1.76, 5.99, 8.58], [-1.77, 7.98, 8.49], [-3.52, 7.98, 10.44], [-1.76, 5.99, 10.62], [-3.52, 7.98, 12.9], [-1.76, 5.99, 13.07], [-3.52, 7.98, 14.95], [-3.52, 5.99, 14.95], [-1.76, 5.99, 16.83], [-3.52, 7.98, 17.0], [-1.76, 5.99, 19.29], [0.0, 3.99, 19.46], [-1.76, 5.99, 21.34], [-1.76, 7.98, 21.34], [-3.52, 7.98, 23.22], [-1.76, 5.99, 23.39], [-3.51, 3.99, 25.66], [-1.73, 6.01, 25.86], [-3.51, 4.01, 27.71], [-3.42, 6.0, 27.75], [-1.73, 6.07, 29.64], [0.07, 4.06, 29.94], [-5.28, 5.99, 6.54], [-3.52, 3.99, 6.68], [-5.28, 5.99, 8.58], [-5.28, 7.98, 8.49], [-7.04, 7.98, 10.44], [-5.28, 5.99, 10.62], [-7.04, 7.98, 12.9], [-5.28, 5.99, 13.07], [-7.04, 7.98, 14.95], [-7.04, 5.99, 14.95], [-5.28, 5.99, 16.83], [-7.04, 7.98, 17.0], [-5.28, 5.99, 19.29], [-3.52, 3.99, 19.46], [-5.28, 5.99, 21.34], [-5.28, 7.98, 21.34], [-7.04, 7.98, 23.22], [-5.28, 5.99, 23.39], [-3.55, 8.0, 25.65], [-5.25, 5.98, 25.86], [-3.57, 7.99, 27.71], [-6.88, 5.99, 27.81], [-5.22, 5.94, 29.69], [-3.49, 4.03, 29.73], [-12.31, 13.97, 6.54], [-10.56, 11.98, 6.68], [-12.31, 13.97, 8.58], [1.75, 3.99, 8.49], [-0.0, 3.99, 10.44], [-12.31, 13.97, 10.62], [0.0, 3.99, 12.9], [1.76, 2.0, 13.07], [0.0, 3.99, 14.95], [0.0, 2.0, 14.95], [-12.31, 13.97, 16.83], [0.0, 3.99, 17.0], [-12.31, 13.97, 19.29], [-10.56, 11.98, 19.46], [-12.31, 13.97, 21.34], [1.76, 3.99, 21.34], [0.0, 3.99, 23.22], [-12.31, 13.97, 23.39], [-0.03, 0.04, 25.63], [-12.3, 13.96, 25.85], [3.47, 3.98, 27.69], [0.11, 2.01, 27.86], [-12.26, 13.83, 29.67], [-10.58, 11.97, 29.71], [-1.76, 2.0, 6.54], [3.52, 3.99, 6.68], [-1.76, 1.99, 8.58], [-1.77, 3.99, 8.49], [-3.52, 3.99, 10.44], [-1.76, 1.99, 10.62], [-3.52, 3.99, 12.9], [-1.76, 2.0, 13.07], [-3.52, 3.99, 14.95], [0.0, 5.99, 14.95], [-1.76, 2.0, 16.83], [-3.52, 3.99, 17.0], [-1.76, 2.0, 19.29], [0.0, 0.0, 19.46], [-1.76, 2.0, 21.34], [-1.76, 3.99, 21.34], [-3.52, 3.99, 23.22], [-1.76, 2.0, 23.39], [0.0, 3.99, 25.75], [-1.72, 2.01, 25.86], [0.08, 4.01, 27.78], [0.1, 6.0, 27.8], [-1.67, 2.15, 29.62], [-10.57, 15.87, 29.67], [-13.2, 11.42, 51.09], [2.83, 3.57, 50.04], [1.77, 5.27, 50.26], [-8.68, 9.61, 49.19], [-9.25, 11.52, 49.34], [-11.68, 11.71, 49.26], [-11.9, 14.12, 48.76], [-0.2, 2.0, 48.5], [-9.69, 8.25, 48.22], [-8.26, 12.39, 47.74], [-8.8, 14.34, 47.41], [-10.86, 14.59, 47.04], [-0.6, 0.63, 46.6], [-8.25, 8.89, 46.42], [-8.54, 11.22, 46.03], [-10.89, 11.14, 45.7], [-11.52, 13.41, 45.48], [0.51, 1.44, 45.02], [-0.11, 3.39, 44.67], [-7.43, 11.69, 44.33], [-11.25, 9.7, 43.86], [-10.09, 13.94, 43.64], [0.18, 0.3, 43.3], [1.33, 4.24, 42.98], [-8.1, 10.5, 42.74], [-10.14, 10.5, 42.28], [-10.77, 12.45, 41.93], [-12.81, 12.77, 41.59], [0.97, 2.8, 41.13], [-6.67, 11.03, 40.91], [-10.48, 9.37, 40.57], [-9.32, 13.31, 40.24], [-13.47, 11.59, 40.01], [2.07, 3.6, 39.55], [-7.35, 9.54, 39.19], [-9.39, 9.86, 38.86], [-9.68, 11.87, 38.39], [-12.04, 12.12, 38.17], [1.74, 2.46, 37.83], [-0.61, 2.43, 37.53], [-10.05, 8.7, 37.24], [-8.59, 12.67, 36.82], [-9.2, 14.62, 36.44], [-11.26, 14.92, 36.09], [-1.0, 0.98, 35.71], [-8.64, 9.22, 35.36], [-8.85, 11.58, 35.04], [-11.4, 11.43, 34.58], [-11.93, 13.75, 34.46], [-0.01, 1.73, 34.06], [-5.64, 11.75, 33.56], [-7.51, 12.41, 33.77], [-11.45, 9.97, 32.68], [-10.14, 14.69, 33.07], [-0.31, 0.82, 32.29], [0.86, 4.2, 31.67], [-4.41, 7.43, 51.09], [-5.97, 7.56, 50.04], [-7.03, 9.26, 50.26], [0.11, 5.62, 49.19], [-3.97, 3.54, 49.34], [-2.89, 7.71, 49.26], [-6.63, 6.14, 48.76], [-5.48, 9.99, 48.5], [-0.89, 4.25, 48.22], [-2.98, 4.41, 47.74], [-3.53, 6.35, 47.41], [-5.58, 6.6, 47.04], [-5.88, 8.62, 46.6], [0.55, 4.9, 46.42], [-3.27, 3.24, 46.03], [-2.09, 7.15, 45.7], [-6.24, 5.43, 45.48], [-4.77, 9.42, 45.02], [-5.39, 11.37, 44.67], [-2.15, 3.7, 44.33], [-2.45, 5.71, 43.86], [-4.81, 5.96, 43.64], [-5.1, 8.29, 43.3], [-7.46, 8.23, 42.98], [-2.82, 2.52, 42.74], [-1.35, 6.51, 42.28], [-1.97, 8.46, 41.93], [-4.01, 8.78, 41.59], [-7.83, 6.79, 41.13], [-1.39, 3.05, 40.91], [-1.68, 5.38, 40.57], [-4.04, 5.32, 40.24], [-4.68, 7.59, 40.01], [-6.72, 7.59, 39.55], [1.45, 5.55, 39.19], [-0.59, 5.87, 38.86], [-4.41, 3.88, 38.39], [-3.25, 8.12, 38.17], [-7.06, 6.46, 37.83], [-5.89, 10.43, 37.53], [-1.26, 4.68, 37.26], [-3.32, 4.68, 36.83], [-3.9, 6.64, 36.45], [-5.95, 6.95, 36.13], [-6.28, 8.99, 35.71], [0.17, 5.22, 35.43], [-3.63, 3.56, 35.08], [-2.57, 7.38, 34.58], [-6.62, 5.74, 34.58], [-5.19, 9.75, 34.13], [-0.45, 3.76, 33.66], [-2.33, 4.37, 33.79], [-2.78, 5.89, 32.68], [-4.93, 6.63, 33.19], [-5.34, 8.78, 32.4], [-7.53, 8.05, 31.76]], "largest_force_eV_per_A": 0.054}, "run_times": ["structure search with the learned potential PET-MAD and D3 (280 atoms): 851 s on 16 vCPUs (AMD EPYC).", "r²SCAN+rVV10 potentials and edges of a bulk crystal in our DFT code, 2 runs (6 to 8 atoms): 5 to 9 s each on 16 vCPUs (AMD EPYC).", "HSE06 band edges of a bulk crystal in our DFT code, 2 runs (6 to 8 atoms): 12 to 15 s each on 16 vCPUs (AMD EPYC).", "r²SCAN+rVV10 relaxation of a slab in our DFT code, 2 runs (280 atoms): 1,395 to 2,802 s each on 60 vCPUs (Intel Xeon).", "r²SCAN+rVV10 single point of a slab in our DFT code, 2 runs (280 atoms): 794 to 916 s each on 60 vCPUs (Intel Xeon).", "r²SCAN+rVV10 relaxation of a slab in our DFT code, 3 runs (112 to 168 atoms): 285 to 1,109 s each on 16 vCPUs (Intel Xeon).", "r²SCAN+rVV10 single point of a slab in our DFT code, 3 runs (112 to 168 atoms): 150 to 287 s each on 16 vCPUs (Intel Xeon)."]}